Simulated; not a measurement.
{"material": "Ima2 Ca₂Ga₂O₅(010) on Pca2₁ ZrO₂(110)", "family": "junctions of semiconductors and insulators", "design": {"substrate": "ZrO2 Pca2_1", "film": "Ca2Ga2O5", "fit": 1}, "method": "One abrupt interface between two stoichiometric slabs in vacuum, at 0 K, with the film strained to the substrate. Indices are on the axes of each space group's standard setting. Each crystal was relaxed beforehand in r²SCAN+rVV10 in VASP. The learned potential PET-MAD ranked its faces and endings, and with D3 chose the arrangement, and but for magnetic metals and some other magnets set the film's thinning and inner displacements and each slab's far face, which DFT holds as they are. r²SCAN+rVV10 in our DFT code (PAW, 480 eV, dipole correction) relaxed up to 6 Å on each side of the interface, and the same atoms of each slab alone, for up to three pairs of endings. The values are those of the pair with the highest work of separation less the cost of its two cuts, which is the potential's less what the bare slabs gain in DFT. Band edges are those of the unstrained bulk crystals in HSE06, plus any spin–orbit shift from r²SCAN in VASP, lined up by the atoms' potentials in each slab's middle, and followed to the interface along any field there.", "check_against_measurements": {"summary": "The valence offsets were compared with published measurements on 103 pairs, whatever face was measured, and the conduction offsets on 40, many of them derived from measured gaps. They were 0.91 and 0.93 eV off (root mean square). Half of the valence offsets were within 0.38 eV, but 19 missed by over 1 eV, and the worst by 3.9 eV. Sorted afterwards, those with a face that is said to be made neutral by a partly filled plane, or with a warning of a field, did no better than predicting no change, and those with a gap of over 6 eV were about 1.2 eV off. The work and the dipole are unchecked. About a fifth of the library was added after this comparison: most of its magnets, ordered alloys and semimetals, every crystal of over 24 atoms, and those with Pr, Nd or a noble gas.", "properties": {"valence offset": {"bar": "missed, with a mean error in a change of 0.92 eV, against a bar of 0.35 and 1.76 for predicting no change", "least_change_taken_as_resolved": "0.95 eV"}, "conduction offset": {"bar": "missed, with a mean error in a change of 0.70 eV, against a bar of 0.35 and 1.42 for predicting no change", "least_change_taken_as_resolved": "0.95 eV"}}}, "known_limit": "Our DFT code often warns that a k-mesh, which is shifted off Γ, lacks the crystal's symmetry. For 107 bulk crystals with that warning, the HSE06 gaps were within 0.1 eV of VASP's. Its effect on the slabs is untested.", "warnings": ["Nothing tests how far the two crystals would react in time, or whether this interface could be grown. Other faces, endings or oxygen contents can give very different values."], "caution": "Some of these results are doubtful; see the notes after them.", "substrate": {"formula": "ZrO2", "space_group": "Pca2_1", "lattice_lengths_A": [5.272, 5.064, 5.085], "face": "(110)", "cells_in_the_ending": 1, "outer_planes_before_relaxing": "ZrO₃, Zr at 0.4 Å, O at 0.9 Å, O at 1.3 Å", "on_the_relaxed_bare_face": "each element's outermost atom lies at a depth of 0.0 Å for O and 0.4 Å for Zr", "hse06_gap_eV": 5.5, "r2scan_rvv10_gap_without_spin_orbit_coupling_eV": 4.39, "spin_orbit_coupling_included": true, "bare_ionisation_energy_eV": 6.96, "bare_electron_affinity_eV": 1.46}, "film": {"formula": "Ca2Ga2O5", "space_group": "Ima2", "lattice_lengths_A": [14.574, 5.57, 5.346], "face": "(010)", "cells_in_the_ending": 1, "outer_planes_before_relaxing": "O₂, GaO₃ at 0.9 Å, Ca₄Ga₂ at 1.4 Å, GaO₃ at 1.8 Å (the cut goes through a plane of O₄, and leaves it partly filled, with O₂)", "on_the_relaxed_bare_face": "each element's outermost atom lies at a depth of 0.0 Å for O, 0.7 Å for Ca and 0.8 Å for Ga", "note": "The lattice lengths are the unstrained crystal's, and the bare levels the strained film's.", "hse06_gap_eV": 4.0, "r2scan_rvv10_gap_without_spin_orbit_coupling_eV": 2.94, "spin_orbit_coupling_included": true, "bare_ionisation_energy_eV": 7.15, "bare_electron_affinity_eV": 3.15}, "fit": "1 cell of Ca₂Ga₂O₅(010) on 2 of ZrO₂(110), with [001] along [001], in 74.3 Å² and 246 atoms; the film is strained by +0.3% and −4.9% in the plane and +1.5% along its normal", "values": {"valence_offset_eV": 0.28, "conduction_offset_eV": -1.22, "work_of_separation_J_per_m2": 2.01, "shortest_distance_across_A": 1.88, "interface_dipole_eV": 0.47, "alignment": "straddling (type I), with the lower conduction edge in Ca₂Ga₂O₅ and the higher valence edge in Ca₂Ga₂O₅"}, "standard_errors": {"work_of_separation_J_per_m2": 0.01, "valence_offset_eV": 0.03, "conduction_offset_eV": 0.03, "interface_dipole_eV": 0.04, "shortest_distance_across_A": 0.03}, "definitions": {"valence_offset_eV": "The film's valence edge less the substrate's.", "conduction_offset_eV": "The film's conduction edge less the substrate's.", "work_of_separation_J_per_m2": "The energy to part the interface into two relaxed slabs, with the film still strained.", "shortest_distance_across_A": "The shortest distance between an atom of the substrate and one of the film.", "interface_dipole_eV": "How far joining raises the film's levels against the substrate's, from where a common vacuum level puts them.", "standard_errors": "Rough allowances for tied endings, a field in a slab, charge in r²SCAN's bands or a semimetal's gap on the k-mesh. They aren't statistical, and leave out the method's own error."}, "search": ["the learned potential PET-MAD, with D3's dispersion, relaxed 128 placings of 6 pairs of endings, and has a work of separation of 2.07 J/m² for this one", "ZrO₂ ends, before relaxing and in one cell of its face, in ZrO₃, Zr at 0.4 Å, O at 0.9 Å, O at 1.3 Å", "Ca₂Ga₂O₅ ends, before relaxing and in one cell of its face, in O₂, GaO₃ at 0.9 Å, Ca₄Ga₂ at 1.4 Å, GaO₃ at 1.8 Å (the cut goes through a plane of O₄, and leaves it partly filled, with O₂)"], "other_endings": ["in the same DFT with Ca₂Ga₂O₅ ending in O₂, GaO₃ at 1.0 Å, Ca₄Ga₂ at 1.4 Å, GaO₃ at 1.9 Å (the cut goes through a plane of O₄, and leaves it partly filled, with O₂), which ranks 0.01 J/m² behind: valence offset +0.21 eV, conduction offset −1.29 eV, dipole +0.39 eV and work of separation 2.04 J/m², with a bare ionisation energy of 7.14 eV for Ca₂Ga₂O₅ and Ga–O nearest across (its joined cell's furthest atom, of Ca, moved 1.08 Å)", "in the same DFT with Ca₂Ga₂O₅ ending in O₂, GaO₃ at 1.0 Å, Ca₄Ga₂ at 1.4 Å, GaO₃ at 1.9 Å (the cut goes through a plane of O₄, and leaves it partly filled, with O₂), which ranks 0.08 J/m² behind: valence offset +0.64 eV, conduction offset −0.86 eV, dipole +0.80 eV and work of separation 1.94 J/m², with a bare ionisation energy of 7.13 eV for Ca₂Ga₂O₅ and Ga–O nearest across (its joined cell's furthest atom, of O, moved 1.12 Å; less sure, for the start of a reaction or of mixing)", "another pair of endings ties with the first, in this ranking or in the potential's alone, so its values could have come first"], "bonding": "shortest distance across 1.88 Å (Ga–O, the film's atom first); contacts within 1.17 times their covalent radii and 0.7 Å of both atoms' shortest: Ga–O 1.3 per nm² at 1.88 Å, O–Zr 4.0 per nm² at 2.04–2.11 Å, Ca–O 5.4 per nm² at 2.26–2.58 Å", "structure": {"cell_A": [[5.085, 0.0, 0.0], [0.0, 14.62, 0.0], [0.0, 0.0, 51.2]], "symbols": "O O O Zr Zr O O Zr Zr O O O O O O Zr Zr O O Zr Zr O O O O O O Zr Zr O O Zr Zr O O O O O O Zr Zr O O Zr Zr O O O O O O Zr Zr O O Zr Zr O O O O O O Zr Zr O O Zr Zr O O O O O O Zr Zr O O Zr Zr O O O O O O Zr Zr O O Zr Zr O O O O O O Zr Zr O O Zr Zr O O O O O O Zr Zr O O Zr Zr O O O O O O O O Ga Ca Ca Ga Ga Ca Ca Ga O O O O O O O O O O Ga Ca Ca Ga Ga Ca Ca Ga O O O O O O O O O O Ga Ca Ca Ga Ga Ca Ca Ga O O O O O O O O O O Ga Ca Ca Ga Ga Ca Ca Ga O O O O O O O O O O Ga Ca Ca Ga Ga Ca Ca Ga O O O O O O O O O O Ga Ca Ca Ga Ga Ca Ca Ga O O O O O O O O O O Ga Ca Ca Ga Ga Ca Ca Ga O O O O O", "substrate_atoms": 120, "positions_from_the_learned_potential_A": [[1.22, 3.36, 6.78], [3.44, 0.46, 6.81], [3.85, 3.26, 6.99], [0.04, 4.95, 7.23], [5.02, 1.58, 7.26], [0.86, 6.87, 7.32], [3.31, 5.37, 8.14], [2.55, 3.38, 8.56], [2.57, 7.21, 8.58], [1.28, 1.69, 8.89], [0.77, 4.56, 9.0], [3.85, 1.62, 9.01], [1.26, 6.86, 10.38], [3.26, 3.97, 10.43], [3.81, 6.76, 10.54], [0.03, 1.26, 10.69], [5.07, 5.09, 10.84], [0.71, 3.1, 11.29], [3.25, 1.59, 11.75], [2.55, 6.93, 12.26], [2.55, 3.4, 12.38], [1.27, 5.25, 12.51], [0.71, 0.7, 12.6], [3.81, 5.11, 12.64], [1.27, 3.08, 14.05], [3.25, 0.18, 14.09], [3.81, 2.94, 14.18], [0.01, 4.8, 14.31], [0.01, 1.26, 14.43], [0.71, 6.6, 14.95], [3.25, 5.1, 15.4], [2.55, 3.13, 15.91], [2.55, 6.9, 16.04], [1.27, 1.45, 16.16], [0.71, 4.2, 16.26], [3.81, 1.31, 16.29], [1.27, 6.58, 17.71], [3.25, 3.69, 17.74], [3.81, 6.45, 17.83], [0.01, 0.99, 17.96], [0.01, 4.77, 18.09], [0.71, 2.8, 18.6], [3.26, 1.29, 19.05], [2.55, 6.63, 19.55], [2.53, 3.13, 19.64], [1.24, 4.98, 19.81], [0.72, 0.41, 19.93], [3.78, 4.81, 19.94], [1.19, 2.83, 21.28], [3.44, 7.03, 21.36], [3.7, 2.7, 21.42], [4.99, 4.54, 21.72], [4.98, 1.01, 21.72], [0.76, 6.27, 22.33], [3.29, 4.74, 23.11], [2.3, 2.79, 23.03], [2.59, 6.78, 23.23], [1.2, 1.08, 23.24], [0.58, 3.77, 23.52], [3.66, 1.2, 23.56], [1.22, 10.67, 6.78], [3.44, 7.77, 6.81], [3.85, 10.57, 6.99], [0.04, 12.26, 7.23], [5.02, 8.89, 7.26], [0.86, 14.18, 7.32], [3.31, 12.68, 8.14], [2.55, 10.69, 8.56], [2.57, 14.52, 8.58], [1.28, 9.0, 8.89], [0.77, 11.87, 9.0], [3.85, 8.93, 9.01], [1.26, 14.17, 10.38], [3.26, 11.28, 10.43], [3.81, 14.07, 10.54], [0.03, 8.57, 10.69], [5.07, 12.4, 10.84], [0.71, 10.41, 11.29], [3.25, 8.9, 11.75], [2.55, 14.24, 12.26], [2.55, 10.71, 12.38], [1.27, 12.56, 12.51], [0.71, 8.01, 12.6], [3.81, 12.42, 12.64], [1.27, 10.39, 14.05], [3.25, 7.49, 14.09], [3.81, 10.25, 14.18], [0.01, 12.11, 14.31], [0.01, 8.57, 14.43], [0.71, 13.91, 14.95], [3.25, 12.41, 15.4], [2.55, 10.44, 15.91], [2.55, 14.21, 16.04], [1.27, 8.76, 16.16], [0.71, 11.51, 16.26], [3.81, 8.62, 16.29], [1.27, 13.9, 17.71], [3.25, 11.0, 17.74], [3.81, 13.76, 17.83], [0.01, 8.3, 17.96], [0.01, 12.08, 18.09], [0.71, 10.11, 18.6], [3.28, 8.6, 19.06], [2.54, 13.94, 19.53], [2.55, 10.41, 19.69], [1.28, 12.27, 19.79], [0.8, 7.76, 19.93], [3.83, 12.12, 19.96], [1.33, 10.2, 21.41], [3.29, 14.46, 21.37], [3.87, 9.95, 21.44], [0.01, 11.8, 21.64], [0.07, 8.32, 21.79], [0.7, 13.55, 22.3], [3.37, 12.13, 22.8], [2.72, 10.14, 23.23], [2.49, 14.0, 23.23], [1.45, 8.48, 23.28], [0.91, 11.08, 23.86], [3.94, 8.36, 23.56], [3.03, 6.49, 44.42], [3.03, 14.0, 44.42], [3.6, 2.93, 44.07], [1.28, 11.84, 43.8], [1.28, 8.65, 43.79], [1.89, 2.93, 43.61], [4.1, 12.29, 43.57], [4.1, 8.21, 43.56], [1.68, 13.72, 43.26], [1.68, 6.77, 43.26], [4.1, 0.95, 43.24], [4.1, 4.92, 43.24], [1.67, 10.25, 43.01], [1.3, 1.35, 43.03], [1.3, 4.52, 43.02], [3.54, 10.25, 42.68], [2.69, 6.91, 41.71], [2.69, 13.58, 41.71], [0.17, 13.71, 42.1], [0.17, 6.78, 42.1], [1.05, 10.25, 41.25], [3.92, 4.53, 40.92], [3.92, 1.34, 40.92], [4.27, 10.25, 40.95], [1.53, 5.03, 40.72], [1.54, 0.84, 40.72], [4.06, 6.59, 40.51], [4.06, 13.9, 40.51], [1.52, 8.22, 40.29], [1.52, 12.28, 40.29], [4.29, 2.94, 40.12], [4.0, 8.67, 40.09], [4.0, 11.82, 40.09], [1.07, 2.94, 39.83], [0.26, 14.11, 39.12], [0.26, 6.38, 39.12], [2.81, 6.38, 39.07], [2.8, 14.11, 39.07], [3.61, 2.93, 38.37], [1.39, 11.83, 38.08], [1.39, 8.66, 38.08], [1.75, 2.94, 38.08], [4.1, 12.32, 37.85], [4.1, 8.17, 37.85], [1.52, 13.9, 37.68], [1.52, 6.59, 37.68], [4.1, 0.86, 37.51], [4.1, 5.01, 37.51], [1.75, 10.24, 37.28], [1.39, 1.35, 37.28], [1.39, 4.52, 37.28], [3.61, 10.24, 36.99], [2.8, 6.8, 36.29], [2.81, 13.69, 36.29], [0.26, 13.69, 36.24], [0.26, 6.8, 36.24], [1.07, 10.24, 35.54], [3.93, 4.52, 35.26], [3.93, 1.35, 35.25], [4.29, 10.25, 35.25], [1.55, 5.01, 35.02], [1.55, 0.86, 35.02], [4.06, 6.59, 34.85], [4.06, 13.9, 34.85], [1.55, 8.17, 34.68], [1.55, 12.32, 34.68], [4.29, 2.93, 34.45], [3.93, 8.66, 34.45], [3.93, 11.83, 34.45], [1.07, 2.93, 34.16], [0.26, 14.11, 33.46], [0.26, 6.38, 33.46], [2.81, 6.38, 33.41], [2.8, 14.11, 33.41], [3.61, 2.93, 32.71], [1.39, 11.83, 32.43], [1.39, 8.66, 32.43], [1.75, 2.94, 32.42], [4.1, 12.32, 32.19], [4.1, 8.17, 32.19], [1.52, 13.9, 32.02], [1.52, 6.59, 32.02], [4.1, 0.86, 31.85], [4.1, 5.01, 31.85], [1.75, 10.24, 31.62], [1.39, 1.35, 31.62], [1.39, 4.52, 31.62], [3.61, 10.24, 31.33], [2.92, 6.73, 30.78], [2.87, 13.72, 30.73], [0.31, 13.71, 30.48], [0.36, 6.86, 30.37], [1.03, 10.22, 29.9], [4.05, 4.55, 29.53], [3.98, 1.42, 29.59], [4.25, 10.2, 29.57], [1.55, 4.99, 29.49], [1.53, 0.92, 29.46], [4.03, 6.65, 29.15], [4.05, 14.0, 29.17], [1.41, 8.33, 28.67], [1.53, 12.27, 29.06], [4.37, 2.97, 28.68], [3.88, 8.65, 28.68], [3.9, 11.81, 28.78], [1.18, 2.95, 28.53], [5.03, 14.28, 27.5], [5.07, 6.43, 27.17], [2.53, 6.43, 28.09], [2.55, 14.08, 28.11], [3.79, 2.94, 26.9], [1.21, 12.12, 26.7], [0.97, 9.19, 26.63], [1.9, 2.83, 26.84], [3.96, 12.21, 26.54], [4.04, 8.38, 26.13], [1.58, 14.06, 26.57], [1.67, 6.07, 26.55], [4.24, 0.99, 25.73], [4.38, 4.7, 25.33], [1.37, 10.63, 25.63], [1.52, 1.3, 25.98], [1.52, 4.33, 25.94], [3.22, 10.41, 25.27], [2.83, 6.58, 25.25], [2.89, 13.74, 25.22]], "relaxed_positions_A": [[1.22, 3.36, 6.78], [3.44, 0.46, 6.81], [3.85, 3.26, 6.99], [0.04, 4.95, 7.23], [5.02, 1.58, 7.26], [0.86, 6.87, 7.32], [3.31, 5.37, 8.14], [2.55, 3.38, 8.56], [2.57, 7.21, 8.58], [1.28, 1.69, 8.89], [0.77, 4.56, 9.0], [3.85, 1.62, 9.01], [1.26, 6.86, 10.38], [3.26, 3.97, 10.43], [3.81, 6.76, 10.54], [0.03, 1.26, 10.69], [5.07, 5.09, 10.84], [0.71, 3.1, 11.29], [3.25, 1.59, 11.75], [2.55, 6.93, 12.26], [2.55, 3.4, 12.38], [1.27, 5.25, 12.51], [0.71, 0.7, 12.6], [3.81, 5.11, 12.64], [1.27, 3.08, 14.05], [3.25, 0.18, 14.09], [3.81, 2.94, 14.18], [0.01, 4.8, 14.31], [0.01, 1.26, 14.43], [0.71, 6.6, 14.95], [3.25, 5.1, 15.4], [2.55, 3.13, 15.91], [2.55, 6.9, 16.04], [1.27, 1.45, 16.16], [0.71, 4.2, 16.26], [3.81, 1.31, 16.29], [1.27, 6.58, 17.71], [3.25, 3.69, 17.74], [3.81, 6.45, 17.83], [0.01, 0.99, 17.96], [0.01, 4.77, 18.09], [0.71, 2.8, 18.6], [3.26, 1.29, 19.05], [2.55, 6.63, 19.55], [2.53, 3.12, 19.64], [1.25, 4.98, 19.8], [0.72, 0.41, 19.93], [3.79, 4.8, 19.94], [1.18, 2.84, 21.29], [3.44, 7.03, 21.36], [3.7, 2.7, 21.43], [4.98, 4.54, 21.72], [4.98, 1.01, 21.72], [0.76, 6.27, 22.35], [3.28, 4.74, 23.11], [2.3, 2.79, 23.05], [2.59, 6.78, 23.23], [1.2, 1.08, 23.24], [0.56, 3.76, 23.53], [3.66, 1.19, 23.57], [1.22, 10.67, 6.78], [3.44, 7.77, 6.81], [3.85, 10.57, 6.99], [0.04, 12.26, 7.23], [5.02, 8.89, 7.26], [0.86, 14.18, 7.32], [3.31, 12.68, 8.14], [2.55, 10.69, 8.56], [2.57, 14.52, 8.58], [1.28, 9.0, 8.89], [0.77, 11.87, 9.0], [3.85, 8.93, 9.01], [1.26, 14.17, 10.38], [3.26, 11.28, 10.43], [3.81, 14.07, 10.54], [0.03, 8.57, 10.69], [5.07, 12.4, 10.84], [0.71, 10.41, 11.29], [3.25, 8.9, 11.75], [2.55, 14.24, 12.26], [2.55, 10.71, 12.38], [1.27, 12.56, 12.51], [0.71, 8.01, 12.6], [3.81, 12.42, 12.64], [1.27, 10.39, 14.05], [3.25, 7.49, 14.09], [3.81, 10.25, 14.18], [0.01, 12.11, 14.31], [0.01, 8.57, 14.43], [0.71, 13.91, 14.95], [3.25, 12.41, 15.4], [2.55, 10.44, 15.91], [2.55, 14.21, 16.04], [1.27, 8.76, 16.16], [0.71, 11.51, 16.26], [3.81, 8.62, 16.29], [1.27, 13.9, 17.71], [3.25, 11.0, 17.74], [3.81, 13.76, 17.83], [0.01, 8.3, 17.96], [0.01, 12.08, 18.09], [0.71, 10.11, 18.6], [3.28, 8.6, 19.06], [2.54, 13.94, 19.53], [2.56, 10.41, 19.69], [1.28, 12.27, 19.79], [0.8, 7.76, 19.94], [3.83, 12.12, 19.96], [1.34, 10.2, 21.41], [3.28, 14.45, 21.37], [3.88, 9.95, 21.43], [0.01, 11.8, 21.64], [0.08, 8.32, 21.8], [0.69, 13.55, 22.31], [3.37, 12.12, 22.8], [2.72, 10.14, 23.23], [2.49, 13.99, 23.23], [1.46, 8.48, 23.28], [0.92, 11.09, 23.86], [3.95, 8.36, 23.56], [3.02, 6.49, 44.42], [3.02, 14.01, 44.42], [3.59, 2.94, 44.07], [1.27, 11.85, 43.8], [1.27, 8.65, 43.79], [1.88, 2.94, 43.61], [4.09, 12.29, 43.57], [4.09, 8.21, 43.56], [1.67, 13.73, 43.26], [1.67, 6.77, 43.26], [4.09, 0.96, 43.24], [4.09, 4.92, 43.24], [1.66, 10.25, 43.01], [1.29, 1.35, 43.03], [1.29, 4.52, 43.03], [3.54, 10.25, 42.68], [2.68, 6.91, 41.71], [2.69, 13.59, 41.71], [0.16, 13.71, 42.1], [0.16, 6.78, 42.1], [1.04, 10.25, 41.25], [3.92, 4.53, 40.92], [3.91, 1.34, 40.92], [4.27, 10.25, 40.95], [1.53, 5.03, 40.72], [1.53, 0.84, 40.72], [4.06, 6.6, 40.51], [4.06, 13.9, 40.51], [1.51, 8.22, 40.29], [1.51, 12.28, 40.29], [4.28, 2.94, 40.12], [3.99, 8.67, 40.09], [3.99, 11.82, 40.09], [1.06, 2.94, 39.83], [0.25, 14.12, 39.12], [0.26, 6.38, 39.12], [2.8, 6.38, 39.07], [2.8, 14.12, 39.07], [3.61, 2.94, 38.37], [1.38, 11.84, 38.08], [1.38, 8.66, 38.08], [1.74, 2.94, 38.08], [4.09, 12.33, 37.85], [4.09, 8.17, 37.85], [1.51, 13.9, 37.68], [1.51, 6.59, 37.68], [4.09, 0.86, 37.51], [4.09, 5.02, 37.51], [1.74, 10.25, 37.28], [1.38, 1.35, 37.28], [1.38, 4.53, 37.28], [3.61, 10.25, 36.99], [2.8, 6.81, 36.29], [2.8, 13.69, 36.29], [0.26, 13.69, 36.24], [0.25, 6.81, 36.24], [1.06, 10.25, 35.54], [3.93, 4.53, 35.26], [3.92, 1.35, 35.25], [4.28, 10.25, 35.25], [1.55, 5.02, 35.02], [1.55, 0.86, 35.02], [4.05, 6.59, 34.85], [4.05, 13.9, 34.85], [1.55, 8.17, 34.68], [1.55, 12.33, 34.68], [4.28, 2.94, 34.45], [3.92, 8.66, 34.45], [3.93, 11.84, 34.45], [1.06, 2.94, 34.16], [0.25, 14.12, 33.46], [0.26, 6.38, 33.46], [2.8, 6.38, 33.41], [2.8, 14.12, 33.42], [3.61, 2.94, 32.71], [1.38, 11.84, 32.43], [1.38, 8.66, 32.43], [1.74, 2.94, 32.42], [4.09, 12.33, 32.19], [4.09, 8.17, 32.19], [1.51, 13.9, 32.02], [1.51, 6.59, 32.02], [4.09, 0.86, 31.85], [4.09, 5.02, 31.85], [1.74, 10.25, 31.63], [1.38, 1.35, 31.62], [1.38, 4.53, 31.62], [3.61, 10.25, 31.34], [2.92, 6.73, 30.78], [2.87, 13.72, 30.74], [0.31, 13.71, 30.47], [0.37, 6.86, 30.36], [1.03, 10.22, 29.9], [4.05, 4.55, 29.53], [3.98, 1.42, 29.58], [4.25, 10.21, 29.58], [1.54, 5.0, 29.49], [1.52, 0.92, 29.46], [4.01, 6.65, 29.16], [4.04, 13.99, 29.17], [1.41, 8.33, 28.67], [1.52, 12.27, 29.07], [4.37, 2.97, 28.68], [3.88, 8.66, 28.68], [3.9, 11.81, 28.79], [1.18, 2.95, 28.53], [5.02, 14.28, 27.49], [5.07, 6.41, 27.15], [2.52, 6.44, 28.09], [2.54, 14.07, 28.11], [3.79, 2.94, 26.9], [1.21, 12.12, 26.7], [0.99, 9.17, 26.61], [1.9, 2.83, 26.84], [3.95, 12.21, 26.55], [4.03, 8.37, 26.14], [1.57, 14.05, 26.58], [1.67, 6.07, 26.55], [4.24, 0.99, 25.74], [4.38, 4.7, 25.34], [1.37, 10.63, 25.63], [1.52, 1.29, 25.99], [1.54, 4.33, 25.93], [3.21, 10.42, 25.27], [2.83, 6.58, 25.25], [2.88, 13.73, 25.22]], "largest_force_eV_per_A": 0.068}, "notes_on_the_results": {"warnings": ["Ca₂Ga₂O₅'s bare levels, and so the dipole, are those of its partly filled plane, and may be far from a real surface's. So may the line-up, where the crystals hardly bond."]}, "run_times": ["structure search with the learned potential PET-MAD and D3 (246 atoms): 1,361 s on 16 vCPUs (AMD EPYC).", "r²SCAN+rVV10 potentials and edges of a bulk crystal in our DFT code, 2 runs (12 to 18 atoms): 8 to 12 s each on 16 vCPUs (AMD EPYC, Intel Xeon).", "HSE06 band edges of a bulk crystal in our DFT code (12 atoms): 8 s on 16 vCPUs (AMD EPYC).", "HSE06 band edges of a bulk crystal in our DFT code (18 atoms): 12 s on 60 vCPUs (AMD EPYC).", "r²SCAN+rVV10 relaxation of a slab in our DFT code, 7 runs (120 to 246 atoms): 120 to 1,843 s each on 16 vCPUs (Intel Xeon).", "r²SCAN+rVV10 single point of a slab in our DFT code, 7 runs (120 to 246 atoms): 56 to 565 s each on 16 vCPUs (Intel Xeon)."]}